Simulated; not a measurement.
{"formula": "La2TeS2", "space_group": "P-3m1", "property": "infrared spectrum", "method": {"name": "r²SCAN+rVV10, from the harmonic vibrations at Γ and the Born charges, with the response to a field in r²SCAN", "program": "dft", "known_error": "In our tests of r²SCAN on 200 measured infrared and Raman lines of 41 crystals, half of the frequencies were within 1.6% and nine in ten within 7%, soft ones worst, but no intensity was compared with a measurement."}, "notes": ["By symmetry, the optical modes are 2A1g + 2Eg, seen in Raman spectra alone; and 2A2u + 2Eu, seen in infrared spectra alone.", "Only a few kinds of bond are examined in naming a mode's motion, so it may also stretch others.", "The lines are at their harmonic, transverse frequencies. Stability away from Γ wasn't calculated. Intensities are areas, averaged over directions and for a mole of the formula as it's written. A relative one has the largest as 100, and is null where symmetry forbids the line. Brackets give the direction of the field that is absorbed. Only the main shares of the kinetic energy are given.", "The values leave out spin–orbit coupling.", "The remaining notes are on the crystal's structure and ground state.", "The gap in r²SCAN+rVV10 is typically 20 to 30% too narrow, by our tests."], "structure": {"cell": {"a": 4.72, "c": 7.802}, "sites": [["La", "2d", "1/3", "2/3", 0.2658], ["Te", "1a", 0, 0, 0], ["S", "2d", "1/3", "2/3", 0.6365]], "relaxed_in": "r²SCAN+rVV10", "starting_structure": "a guess, made by putting other elements into another crystal's structure, and relaxing or resizing it with learned potentials"}, "values": {"infrared_active_lines": 4, "strongest_line_cm-1": 229, "its_intensity_km_per_mol": 1422, "total_intensity_km_per_mol": 2280, "highest_polar_longitudinal_frequency_cm-1": 300, "lines": [{"frequency_cm-1": 78, "symmetry": "Eg", "relative_intensity": null, "raman_active": true, "kinetic_energy": "La 92%"}, {"frequency_cm-1": 93, "symmetry": "Eu (⊥ c)", "relative_intensity": 13, "raman_active": false, "kinetic_energy": "Te 73%, La 24%"}, {"frequency_cm-1": 113, "symmetry": "A2u (∥ c)", "relative_intensity": 12, "raman_active": false, "kinetic_energy": "Te 70%, La 30%"}, {"frequency_cm-1": 137, "symmetry": "A1g", "relative_intensity": null, "raman_active": true, "kinetic_energy": "La 100%"}, {"frequency_cm-1": 227, "symmetry": "A2u (∥ c)", "relative_intensity": 35, "raman_active": false, "kinetic_energy": "S 86%", "motion": "stretches La–S"}, {"frequency_cm-1": 229, "symmetry": "Eu (⊥ c)", "relative_intensity": 100, "raman_active": false, "kinetic_energy": "S 83%, La 16%", "motion": "stretches La–S"}, {"frequency_cm-1": 236, "symmetry": "A1g", "relative_intensity": null, "raman_active": true, "kinetic_energy": "S 100%", "motion": "stretches La–S"}, {"frequency_cm-1": 254, "symmetry": "Eg", "relative_intensity": null, "raman_active": true, "kinetic_energy": "S 92%", "motion": "stretches La–S"}]}, "ground_state": {"method": "r²SCAN+rVV10", "program": "dft", "energy_above_hull_meV_per_atom": 0, "magnetic_order": "none"}, "notes_on_the_results": {"notes": ["The Born charges, as means over directions and each element's atoms, are 4.07 for La, −2.53 for Te and −2.80 for S."]}, "run_times": {"this_property": ["r²SCAN+rVV10 finite-difference Γ-point phonons with their ground state (5 atoms, 144 k-points): 15 s on 16 vCPUs (AMD EPYC).", "r²SCAN DFPT permittivity and Born charges with their ground state (5 atoms, 144 k-points, further k-points of its own for the field's response): 34 s on 4 vCPUs (AMD EPYC).", "Together these used 6.3 vCPU-minutes."]}}